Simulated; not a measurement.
{"formula": "FrAgS", "space_group": "Cmcm", "property": "effective masses", "method": {"name": "r²SCAN+rVV10 without spin–orbit coupling or phonons, as the bare bands' conductivity masses, averaged over each edge's carriers at 300 K", "program": "The DFT code and BoltzTraP2 26.3.1", "known_error": "In our tests against HSE06 with spin–orbit coupling, r²SCAN's mean masses were 8% off for the electrons of 12 semiconductors and 13% off for the holes of nine, which were mostly too light."}, "notes": ["A carrier's mass is the harmonic mean over directions.", "The distance to the next band is the least at one k-point, among the states within 0.1 eV of the edge.", "Coordinates of k are in the reciprocal axes of the conventional cell.", "The remaining notes are on the crystal's structure and ground state.", "Nearly all the compounds of Fr from which the hull is built are copies of like elements' compounds, so a missing competing phase is likelier than usual.", "r²SCAN+rVV10 puts Cu's and Ag's filled d levels too high, so such a compound's gap is typically 0.6 to 1.1 eV too narrow, and can close."], "values": {"electron_mass_mₑ": 0.38, "electron_masses_by_direction_mₑ": {"along c": 0.29, "along b": 0.29, "along a": 0.99}, "electron_density_of_states_mass_mₑ": 0.66, "effective_density_of_conduction_states_at_300_K_per_cm3": 1.3e+19, "conduction_bottom_at": "near k = (0, 0.12, 0)", "distance_to_the_next_conduction_band_eV": 0.14, "hole_mass_mₑ": 1.2, "hole_masses_by_direction_mₑ": {"along a": 0.77, "along c": 0.96, "along b": 5.9}, "hole_density_of_states_mass_mₑ": 1.5, "effective_density_of_valence_states_at_300_K_per_cm3": 4.8e+19, "valence_top_at": "zone-boundary point k = (0, 1, 0)", "distance_to_the_next_valence_band_eV": 0.66}, "structure": {"cell": {"a": 7.115, "b": 8.774, "c": 6.505}, "sites": [["Fr", "4c", 0, 0.3735, 0.25], ["Ag", "4a", 0, 0, 0], ["S", "4c", 0, 0.8045, 0.25]], "relaxed_in": "r²SCAN+rVV10", "starting_structure": "a guess, made by putting other elements into another crystal's structure, with its cell estimated from like compounds, by learned potentials and a fit to DFT's volumes"}, "ground_state": {"method": "r²SCAN+rVV10", "program": "dft", "energy_above_hull_meV_per_atom": 0, "magnetic_order": "none"}, "run_times": {"this_property": ["r²SCAN+rVV10 single point with band energies, 2 runs (6 atoms, 48 k-points): 16 s (bands at 1 k-point) and 24 s (bands at 58 k-points) on 4 vCPUs (Intel Xeon).", "r²SCAN+rVV10 single point with band energies, 5 runs (6 atoms, 48 k-points): from 13 s (bands at 183 k-points) to 32 s (bands at 177 k-points) on 16 vCPUs (Intel Xeon), summing to 2.0 min.", "BoltzTraP2, band interpolation and Boltzmann transport (6 atoms, 3 bands, 600 irreducible k-points): 27 s on 4 vCPUs (AMD EPYC).", "Together these used 36 vCPU-minutes."]}}